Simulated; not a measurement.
{"material": "P6/mmm YB₂(11-20) on R3m BaTiO₃(11-20)", "family": "metals on semiconductors and insulators", "design": {"substrate": "BaTiO3 R3m", "film": "YB2", "fit": 1}, "method": "One abrupt interface between two stoichiometric slabs in vacuum, at 0 K, with the film strained to the substrate. Indices are on the axes of each space group's standard setting. Each crystal was relaxed beforehand in r²SCAN+rVV10 in VASP. The learned potential PET-MAD ranked its faces and endings, and with D3 chose the arrangement, and but for magnetic metals and some other magnets set the film's thinning and inner displacements and each slab's far face, which DFT holds as they are. r²SCAN+rVV10 in our DFT code (PAW, 480 eV, dipole correction) relaxed up to 6 Å on each side of the interface, and the same atoms of each slab alone, for up to three pairs of endings. The values are those of the pair with the highest work of separation less the cost of its two cuts, which is the potential's less what the bare slabs gain in DFT. Band edges are those of the unstrained bulk crystals in HSE06, plus any spin–orbit shift from r²SCAN in VASP, lined up by the atoms' potentials in each slab's middle, and followed to the interface along any field there.", "check_against_measurements": {"summary": "The barriers were compared with published measurements on 249 pairs, whatever face was measured and with a pair's two barriers related by its measured gap, and were 0.45 eV off for electrons and 0.53 for holes (root mean square), with the largest misses on wide gaps. Their differences between two substrates under one metal beat predicting none, though for electrons only narrowly without the gaps of over 5 eV, but those between two metals on one substrate didn't: they were 0.44 eV off against 0.38, though 70% of those measured at 0.2 eV or more had the right sign. The works were compared with those of 62 pairs, mostly from liquid drops on ceramics or glass and then raised by 28% (the median by which the solid metals' calculated surface energies exceed their liquids' measured surface tensions), and were 0.76 J/m² too high on average, most of all on nitrides, SiC and diamond, and their differences were worse than predicting none (1.04 against 0.54 J/m²). The dipole is unchecked. Where two metals' barriers were calculated to differ by 0.65 eV or more, the measured difference was typically a third of that, so a ranking of metals is the calculation's, and may not hold in real contacts. The 25 electron barriers that were calculated at 0.6 eV or less, with 1.5 eV or more for holes, were 0.5 eV too low on average. About a fifth of the library was added after this comparison: most of its magnets, ordered alloys and semimetals, every crystal of over 24 atoms, and those with Pr, Nd or a noble gas. Eleven electron barriers with those metals, seven of them Cr's, were then 0.77 eV off, or 0.43 without Cr on BN, which was 2.2 eV too low. Three more were stopped unfinished.", "properties": {"electron barrier": {"bar": "missed, with an error in a change of substrate of 0.63 eV, against a bar of 0.40 and 1.31 for predicting no change", "least_change_taken_as_resolved": "0.65 eV"}, "hole barrier": {"bar": "missed, with an error in a change of substrate of 0.80 eV, against a bar of 0.40 and 1.71 for predicting no change", "least_change_taken_as_resolved": "0.8 eV"}}, "failed": {"a barrier's change between two metals on one substrate": "an error of 0.44 eV, against a bar of 0.40 and 0.38 for predicting no change", "work of separation": "an error in a change of 1.04 J/m², against a bar of 0.45 and 0.54 for predicting no change"}}, "known_limit": "Against measurements of liquid metals on crystals with a gap, this method's works of separation did worse than predicting no change. They are those of ideal, clean faces, and can be many times the measured ones, above all on diamond, SiC and nitrides.", "warnings": ["Nothing tests how far the two crystals would react in time, or whether this interface could be grown. Other faces, endings or oxygen contents can give very different values."], "caution": "Some of these results are doubtful; see the notes after them.", "substrate": {"formula": "BaTiO3", "space_group": "R3m", "lattice_lengths_A": [5.654, 5.654, 6.944], "face": "(11-20)", "cells_in_the_ending": 1, "outer_planes_before_relaxing": "O, BaTiO at 1.4 Å, O₂ at 2.8 Å (the cut goes through a plane of O₂, and leaves it partly filled, with O)", "on_the_relaxed_bare_face": "each element's outermost atom lies at a depth of 0.0 Å for O, 1.0 Å for Ba and 1.2 Å for Ti", "hse06_gap_eV": 3.67, "r2scan_rvv10_gap_without_spin_orbit_coupling_eV": 2.6, "spin_orbit_coupling_included": true, "bare_ionisation_energy_eV": 7.01, "bare_electron_affinity_eV": 3.35}, "film": {"formula": "YB2", "space_group": "P6/mmm", "lattice_lengths_A": [3.296, 3.296, 3.86], "face": "(11-20)", "cells_in_the_ending": 1, "outer_planes_before_relaxing": "YB₂, YB₂ at 1.6 Å", "on_the_relaxed_bare_face": "each element's outermost atom lies at a depth of 0.0 Å for Y and 0.4 Å for B", "note": "The lattice lengths are the unstrained crystal's, and the bare levels the strained film's.", "bare_work_function_eV": 3.0}, "fit": "1 cell of YB₂(11-20) on 1 of BaTiO₃(11-20), with [0001] along [1-10-1], in 22.7 Å² and 56 atoms; the film is strained by +3.7% and −0.8% in the plane and −0.4% along its normal", "values": {"electron_barrier_eV": 0.28, "hole_barrier_eV": 3.39, "work_of_separation_J_per_m2": 2.88, "shortest_distance_across_A": 1.48, "interface_dipole_eV": -0.62}, "standard_errors": {"electron_barrier_eV": 0.2, "hole_barrier_eV": 0.2, "interface_dipole_eV": 0.2}, "definitions": {"electron_barrier_eV": "The substrate's conduction edge less the Fermi level.", "hole_barrier_eV": "The Fermi level less the substrate's valence edge.", "work_of_separation_J_per_m2": "The energy to part the interface into two relaxed slabs, with the film still strained.", "shortest_distance_across_A": "The shortest distance between an atom of the substrate and one of the film.", "interface_dipole_eV": "How far joining raises the film's levels against the substrate's, from where a common vacuum level puts them.", "standard_errors": "Rough allowances for tied endings, a field in a slab, charge in r²SCAN's bands or a semimetal's gap on the k-mesh. They aren't statistical, and leave out the method's own error."}, "search": ["the learned potential PET-MAD, with D3's dispersion, relaxed 32 placings, and has a work of separation of 3.24 J/m² for this one", "BaTiO₃ ends, before relaxing and in one cell of its face, in O, BaTiO at 1.4 Å, O₂ at 2.8 Å (the cut goes through a plane of O₂, and leaves it partly filled, with O)", "YB₂ ends, before relaxing and in one cell of its face, in YB₂, YB₂ at 1.6 Å"], "other_endings": [], "bonding": "shortest distance across 1.48 Å (B–O, the film's atom first); contacts within 1.17 times their covalent radii and 0.7 Å of both atoms' shortest: B–O 4.4 per nm² at 1.48 Å, Y–O 4.4 per nm² at 2.30 Å, B–Ba 8.8 per nm² at 3.44 Å", "structure": {"cell_A": [[4.002, 0.0, 0.0], [0.015, 5.664, 0.0], [0.0, 0.0, 44.8]], "symbols": "O Ba Ti O O O Ba Ti O O O Ba Ti O O O Ba Ti O O O Ba Ti O O O Ba Ti O O O Ba Ti O O Y B B Y B B Y B B Y B B Y B B Y B B Y B B", "substrate_atoms": 35, "positions_from_the_learned_potential_A": [[1.98, 4.23, 7.1], [4.0, 5.64, 8.13], [2.0, 3.03, 8.35], [3.96, 2.67, 8.27], [1.97, 4.16, 9.77], [1.96, 1.24, 9.61], [4.01, 2.82, 11.13], [2.06, 0.08, 11.07], [3.94, 5.61, 11.08], [1.96, 1.34, 12.49], [1.97, 4.17, 12.53], [4.01, 5.66, 13.92], [2.05, 2.89, 13.92], [3.94, 2.77, 13.92], [1.97, 4.17, 15.32], [1.96, 1.34, 15.36], [4.01, 2.83, 16.75], [2.04, 0.05, 16.75], [3.95, 5.6, 16.75], [1.96, 1.34, 18.15], [1.97, 4.17, 18.18], [4.01, 5.66, 19.58], [2.05, 2.89, 19.58], [3.94, 2.77, 19.58], [1.99, 4.21, 21.02], [1.98, 1.37, 21.07], [3.99, 2.79, 22.36], [1.98, 5.64, 22.37], [4.0, 5.62, 22.46], [1.99, 1.33, 23.94], [1.99, 4.18, 23.85], [4.0, 5.63, 25.26], [1.99, 2.79, 25.11], [3.99, 2.74, 25.31], [1.99, 4.09, 26.64], [4.0, 2.97, 37.7], [2.0, 4.98, 37.28], [1.99, 0.96, 37.27], [3.99, 0.14, 35.88], [1.99, 2.07, 35.92], [2.0, 3.87, 35.93], [4.0, 2.97, 34.29], [2.0, 4.86, 34.23], [1.99, 1.07, 34.23], [3.99, 0.14, 32.62], [1.99, 2.03, 32.62], [2.0, 3.91, 32.63], [4.0, 2.97, 30.97], [2.0, 4.85, 30.99], [1.99, 1.08, 31.0], [3.99, 0.16, 29.36], [1.99, 2.02, 29.32], [1.99, 3.91, 29.38], [4.0, 2.94, 27.58], [2.0, 4.91, 27.85], [1.99, 1.02, 27.82]], "relaxed_positions_A": [[1.98, 4.23, 7.1], [4.0, 5.64, 8.13], [2.0, 3.03, 8.35], [3.96, 2.67, 8.27], [1.97, 4.16, 9.77], [1.96, 1.24, 9.61], [4.01, 2.82, 11.13], [2.06, 0.08, 11.07], [3.94, 5.61, 11.08], [1.96, 1.34, 12.49], [1.97, 4.17, 12.53], [4.01, 5.66, 13.92], [2.05, 2.89, 13.92], [3.94, 2.77, 13.92], [1.97, 4.17, 15.32], [1.96, 1.34, 15.36], [4.01, 2.83, 16.75], [2.04, 0.05, 16.75], [3.95, 5.6, 16.75], [1.96, 1.34, 18.15], [1.97, 4.17, 18.18], [4.01, 5.66, 19.58], [2.05, 2.89, 19.58], [3.94, 2.77, 19.58], [1.99, 4.21, 21.0], [1.97, 1.38, 21.06], [3.99, 2.81, 22.36], [2.0, 5.66, 22.36], [3.99, 5.62, 22.45], [1.98, 1.35, 23.93], [1.99, 4.18, 23.84], [4.0, 5.65, 25.25], [1.99, 2.82, 25.11], [3.99, 2.76, 25.32], [1.99, 4.1, 26.66], [4.0, 2.95, 37.73], [2.0, 4.96, 37.3], [1.98, 0.95, 37.3], [3.98, 0.12, 35.9], [1.98, 2.05, 35.95], [1.99, 3.85, 35.96], [3.99, 2.95, 34.32], [1.99, 4.85, 34.26], [1.98, 1.06, 34.26], [3.98, 0.12, 32.65], [1.99, 2.01, 32.65], [1.99, 3.89, 32.65], [3.99, 2.95, 30.99], [2.0, 4.84, 31.02], [1.98, 1.06, 31.03], [3.98, 0.14, 29.41], [1.99, 2.0, 29.36], [1.99, 3.9, 29.4], [3.99, 2.91, 27.61], [2.0, 4.9, 27.9], [1.99, 0.99, 27.86]], "largest_force_eV_per_A": 0.012}, "notes_on_the_results": {"warnings": ["BaTiO₃'s bare levels, and so the dipole, are those of its partly filled plane, and may be far from a real surface's. So may the line-up, where the crystals hardly bond.", "The Fermi level has reached r²SCAN's own conduction band, whose carriers hold it back, so the barriers are less sure. The edges are read just behind the relaxed atoms."]}, "run_times": ["structure search with the learned potential PET-MAD and D3 (56 atoms): 131 s on 16 vCPUs (Intel Xeon).", "r²SCAN+rVV10 potentials and edges of a bulk crystal in our DFT code (5 atoms): 8 s on 16 vCPUs (Intel Xeon).", "HSE06 band edges of a bulk crystal in our DFT code (5 atoms): 6 s on 16 vCPUs (AMD EPYC).", "r²SCAN+rVV10 relaxation of a slab in our DFT code, 3 runs (21 to 56 atoms): 29 to 92 s each on 16 vCPUs (AMD EPYC, Intel Xeon).", "r²SCAN+rVV10 single point of a slab in our DFT code, 3 runs (21 to 56 atoms): 9 to 90 s each on 16 vCPUs (AMD EPYC, Intel Xeon)."]}